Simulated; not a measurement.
{"material": "R-3m B(01-12) on Pnna GeAsSe(001)", "family": "junctions of semiconductors and insulators", "design": {"substrate": "GeAsSe", "film": "B", "fit": 1}, "method": "One abrupt interface between two stoichiometric slabs in vacuum, at 0 K, with the film strained to the substrate. Indices are on the axes of each space group's standard setting. Each crystal was relaxed beforehand in r²SCAN+rVV10 in VASP. The learned potential PET-MAD ranked its faces and endings, and with D3 chose the arrangement, and but for magnetic metals and some other magnets set the film's thinning and inner displacements and each slab's far face, which DFT holds as they are. r²SCAN+rVV10 in our DFT code (PAW, 480 eV, dipole correction) relaxed up to 6 Å on each side of the interface, and the same atoms of each slab alone, for up to three pairs of endings. The values are those of the pair with the highest work of separation less the cost of its two cuts, which is the potential's less what the bare slabs gain in DFT. Band edges are those of the unstrained bulk crystals in HSE06, plus any spin–orbit shift from r²SCAN in VASP, lined up by the atoms' potentials in each slab's middle, and followed to the interface along any field there.", "check_against_measurements": {"summary": "The valence offsets were compared with published measurements on 103 pairs, whatever face was measured, and the conduction offsets on 40, many of them derived from measured gaps. They were 0.91 and 0.93 eV off (root mean square). Half of the valence offsets were within 0.38 eV, but 19 missed by over 1 eV, and the worst by 3.9 eV. Sorted afterwards, those with a face that is said to be made neutral by a partly filled plane, or with a warning of a field, did no better than predicting no change, and those with a gap of over 6 eV were about 1.2 eV off. The work and the dipole are unchecked. About a fifth of the library was added after this comparison: most of its magnets, ordered alloys and semimetals, every crystal of over 24 atoms, and those with Pr, Nd or a noble gas.", "properties": {"valence offset": {"bar": "missed, with a mean error in a change of 0.92 eV, against a bar of 0.35 and 1.76 for predicting no change", "least_change_taken_as_resolved": "0.95 eV"}, "conduction offset": {"bar": "missed, with a mean error in a change of 0.70 eV, against a bar of 0.35 and 1.42 for predicting no change", "least_change_taken_as_resolved": "0.95 eV"}}}, "known_limit": "Our DFT code often warns that a k-mesh, which is shifted off Γ, lacks the crystal's symmetry. For 107 bulk crystals with that warning, the HSE06 gaps were within 0.1 eV of VASP's. Its effect on the slabs is untested.", "warnings": ["Nothing tests how far the two crystals would react in time, or whether this interface could be grown. Other faces, endings or oxygen contents can give very different values."], "caution": "Some of these results are doubtful; see the notes after them.", "substrate": {"formula": "GeAsSe", "space_group": "Pnna", "lattice_lengths_A": [5.091, 10.189, 11.843], "face": "(001)", "cells_in_the_ending": 1, "outer_planes_before_relaxing": "As₂Se₂, Ge₃ at 1.6 Å, Ge at 1.8 Å", "on_the_relaxed_bare_face": "each element's outermost atom lies at a depth of 0.0 Å for Se, 0.3 Å for As and 1.5 Å for Ge", "hse06_gap_eV": 2.28, "r2scan_rvv10_gap_without_spin_orbit_coupling_eV": 1.83, "spin_orbit_coupling_included": true, "bare_ionisation_energy_eV": 6.04, "bare_electron_affinity_eV": 3.76}, "film": {"formula": "B", "space_group": "R-3m", "lattice_lengths_A": [4.896, 4.896, 12.508], "face": "(01-12)", "cells_in_the_ending": 1, "outer_planes_before_relaxing": "B, B₂ at 0.4 Å, B₂ at 1.0 Å, B₂ at 1.6 Å", "note": "The lattice lengths are the unstrained crystal's, and the bare levels the strained film's.", "hse06_gap_eV": 2.05, "r2scan_rvv10_gap_without_spin_orbit_coupling_eV": 1.59, "spin_orbit_coupling_included": false, "bare_ionisation_energy_eV": 5.56, "bare_electron_affinity_eV": 3.5}, "fit": "2 cells of B(01-12) on 1 of GeAsSe(001), with [2-1-10] along [100], in 51.9 Å² and 168 atoms; the film is strained by +4.0% and +1.1% in the plane and −1.0% along its normal", "values": {"valence_offset_eV": 0.39, "conduction_offset_eV": 0.17, "work_of_separation_J_per_m2": 1.86, "shortest_distance_across_A": 2.01, "interface_dipole_eV": -0.09, "alignment": "staggered (type II), with the lower conduction edge in GeAsSe and the higher valence edge in B"}, "standard_errors": {}, "definitions": {"valence_offset_eV": "The film's valence edge less the substrate's.", "conduction_offset_eV": "The film's conduction edge less the substrate's.", "work_of_separation_J_per_m2": "The energy to part the interface into two relaxed slabs, with the film still strained.", "shortest_distance_across_A": "The shortest distance between an atom of the substrate and one of the film.", "interface_dipole_eV": "How far joining raises the film's levels against the substrate's, from where a common vacuum level puts them."}, "search": ["the learned potential PET-MAD, with D3's dispersion, relaxed 32 placings, and has a work of separation of 2.10 J/m² for this one", "GeAsSe ends, before relaxing and in one cell of its face, in As₂Se₂, Ge₃ at 1.6 Å, Ge at 1.8 Å", "B ends, before relaxing and in one cell of its face, in B, B₂ at 0.4 Å, B₂ at 1.0 Å, B₂ at 1.6 Å"], "other_endings": [], "bonding": "shortest distance across 2.01 Å (B–Se, the film's atom first); contacts within 1.17 times their covalent radii and 0.7 Å of both atoms' shortest: B–Se 5.8 per nm² at 2.01–2.16 Å, B–As 5.8 per nm² at 2.06–2.30 Å", "structure": {"cell_A": [[5.091, 0.0, 0.0], [0.0, 10.189, 0.0], [0.0, 0.0, 53.76]], "symbols": "Se Se As As Ge Ge Ge Ge As As Se Se Se Se As As Ge Ge Ge Ge As As Se Se Se Se As As Ge Ge Ge Ge As As Se Se Se Se As As Ge Ge Ge Ge As As Se Se B B B B B B B B B B B B B B B B B B B B B B B B B B B B B B B B B B B B B B B B B B B B B B B B B B B B B B B B B B B B B B B B B B B B B B B B B B B B B B B B B B B B B B B B B B B B B B B B B B B B B B B B B B B B B B B B B B B B B B B B", "substrate_atoms": 48, "positions_from_the_learned_potential_A": [[4.74, 1.58, 7.28], [2.9, 8.61, 7.28], [0.4, 5.96, 7.55], [2.15, 4.23, 7.55], [3.82, 10.19, 8.76], [1.52, 7.64, 8.95], [1.03, 2.56, 8.95], [3.82, 5.1, 9.16], [0.41, 9.31, 10.36], [2.15, 0.88, 10.35], [4.72, 3.49, 10.63], [2.92, 6.7, 10.63], [0.36, 6.69, 13.25], [2.18, 3.5, 13.25], [4.69, 0.87, 13.49], [2.95, 9.32, 13.49], [1.27, 5.09, 14.74], [3.6, 2.55, 14.92], [4.04, 7.64, 14.92], [1.27, 0.0, 15.09], [4.69, 4.22, 16.34], [2.95, 5.97, 16.34], [0.36, 8.6, 16.58], [2.18, 1.59, 16.58], [4.73, 1.59, 19.18], [2.91, 8.6, 19.18], [0.4, 5.97, 19.41], [2.15, 4.22, 19.41], [3.82, 0.0, 20.66], [1.5, 7.64, 20.84], [1.05, 2.55, 20.84], [3.82, 5.09, 21.01], [0.4, 9.32, 22.26], [2.15, 0.87, 22.26], [4.73, 3.5, 22.5], [2.91, 6.69, 22.5], [0.25, 6.79, 25.5], [2.58, 3.93, 25.12], [4.45, 0.81, 25.3], [2.75, 9.25, 25.19], [0.73, 4.6, 26.51], [3.55, 2.59, 26.86], [3.62, 7.66, 26.88], [0.89, 9.69, 26.72], [3.83, 3.99, 28.95], [2.3, 5.89, 28.05], [4.04, 9.09, 28.95], [1.47, 1.62, 27.79], [1.46, 2.49, 46.48], [2.27, 1.12, 46.16], [0.65, 1.12, 46.16], [3.09, 2.56, 45.61], [4.93, 2.55, 45.61], [1.46, 3.56, 45.16], [1.46, 0.09, 45.07], [5.08, 1.06, 44.56], [2.93, 1.07, 44.56], [0.58, 2.65, 43.94], [2.35, 2.65, 43.95], [1.46, 1.12, 43.54], [4.01, 0.09, 43.25], [4.9, 3.66, 42.84], [3.12, 3.66, 42.85], [0.39, 0.17, 42.2], [2.54, 0.17, 42.2], [4.01, 1.14, 41.75], [4.01, 2.83, 41.61], [2.54, 3.8, 41.16], [0.39, 3.8, 41.15], [3.12, 0.29, 40.5], [4.91, 0.28, 40.5], [4.01, 3.86, 40.12], [1.47, 2.8, 39.77], [2.36, 1.28, 39.38], [0.57, 1.27, 39.38], [2.93, 2.86, 38.72], [5.09, 2.86, 38.73], [1.47, 3.83, 38.27], [1.47, 0.42, 38.13], [5.09, 1.39, 37.68], [2.94, 1.39, 37.68], [0.57, 2.98, 37.02], [2.36, 2.97, 37.02], [1.47, 1.45, 36.64], [4.01, 0.39, 36.29], [4.91, 3.96, 35.9], [3.12, 3.96, 35.9], [0.39, 0.45, 35.25], [2.54, 0.45, 35.25], [4.01, 1.42, 34.79], [4.01, 3.11, 34.66], [2.56, 4.11, 34.21], [0.38, 4.1, 34.21], [3.11, 0.6, 33.56], [4.89, 0.6, 33.55], [4.01, 4.17, 33.16], [1.45, 3.15, 32.89], [2.32, 1.6, 32.46], [0.57, 1.61, 32.45], [2.87, 3.2, 31.86], [0.01, 3.22, 31.86], [1.45, 4.2, 31.37], [1.45, 0.74, 31.17], [4.93, 1.77, 30.81], [3.04, 1.75, 30.83], [0.5, 3.31, 30.18], [2.35, 3.27, 30.18], [1.45, 1.81, 29.78], [1.46, 7.58, 46.48], [2.27, 6.21, 46.16], [0.65, 6.21, 46.16], [3.09, 7.65, 45.61], [4.93, 7.65, 45.61], [1.46, 8.65, 45.16], [1.46, 5.19, 45.07], [5.08, 6.16, 44.56], [2.93, 6.16, 44.56], [0.58, 7.74, 43.94], [2.35, 7.74, 43.95], [1.46, 6.22, 43.54], [4.01, 5.19, 43.25], [4.9, 8.76, 42.84], [3.12, 8.75, 42.85], [0.39, 5.26, 42.2], [2.54, 5.26, 42.2], [4.01, 6.23, 41.75], [4.01, 7.92, 41.61], [2.54, 8.9, 41.16], [0.39, 8.89, 41.15], [3.12, 5.38, 40.5], [4.91, 5.38, 40.5], [4.01, 8.95, 40.12], [1.47, 7.89, 39.77], [2.36, 6.37, 39.38], [0.57, 6.37, 39.38], [2.93, 7.95, 38.72], [5.09, 7.95, 38.73], [1.47, 8.92, 38.27], [1.47, 5.52, 38.13], [5.09, 6.49, 37.68], [2.94, 6.49, 37.68], [0.57, 8.07, 37.02], [2.36, 8.07, 37.02], [1.47, 6.55, 36.64], [4.01, 5.48, 36.29], [4.91, 9.06, 35.9], [3.12, 9.05, 35.9], [0.39, 5.54, 35.25], [2.54, 5.54, 35.25], [4.01, 6.51, 34.79], [4.01, 8.21, 34.66], [2.55, 9.2, 34.21], [0.38, 9.2, 34.2], [3.13, 5.7, 33.57], [4.91, 5.7, 33.57], [4.0, 9.26, 33.16], [1.48, 8.26, 32.86], [2.36, 6.72, 32.49], [0.61, 6.71, 32.47], [2.94, 8.3, 31.85], [0.07, 8.26, 31.8], [1.48, 9.26, 31.27], [1.5, 5.85, 31.24], [5.01, 6.77, 30.83], [3.11, 6.81, 30.88], [0.57, 8.26, 30.08], [2.47, 8.31, 30.14], [1.62, 6.8, 29.77]], "relaxed_positions_A": [[4.74, 1.58, 7.28], [2.9, 8.61, 7.28], [0.4, 5.96, 7.55], [2.15, 4.23, 7.55], [3.82, 10.19, 8.76], [1.52, 7.64, 8.95], [1.03, 2.56, 8.95], [3.82, 5.1, 9.16], [0.41, 9.31, 10.36], [2.15, 0.88, 10.35], [4.72, 3.49, 10.63], [2.92, 6.7, 10.63], [0.36, 6.69, 13.25], [2.18, 3.5, 13.25], [4.69, 0.87, 13.49], [2.95, 9.32, 13.49], [1.27, 5.09, 14.74], [3.6, 2.55, 14.92], [4.04, 7.64, 14.92], [1.27, 0.0, 15.09], [4.69, 4.22, 16.34], [2.95, 5.97, 16.34], [0.36, 8.6, 16.58], [2.18, 1.59, 16.58], [4.73, 1.59, 19.18], [2.91, 8.6, 19.18], [0.4, 5.97, 19.41], [2.15, 4.22, 19.41], [3.82, 0.0, 20.66], [1.5, 7.64, 20.84], [1.05, 2.55, 20.84], [3.82, 5.09, 21.01], [0.4, 9.32, 22.26], [2.15, 0.87, 22.26], [4.73, 3.5, 22.5], [2.91, 6.69, 22.5], [0.25, 6.76, 25.46], [2.55, 3.83, 25.05], [4.48, 0.8, 25.25], [2.79, 9.26, 25.17], [0.72, 4.57, 26.44], [3.53, 2.56, 26.82], [3.62, 7.63, 26.85], [0.92, 9.64, 26.74], [3.82, 4.0, 28.92], [2.29, 5.86, 28.02], [4.01, 9.08, 28.93], [1.45, 1.6, 27.78], [1.46, 2.53, 46.52], [2.27, 1.16, 46.19], [0.64, 1.16, 46.19], [3.08, 2.6, 45.64], [4.92, 2.6, 45.64], [1.45, 3.6, 45.2], [1.46, 0.14, 45.1], [5.08, 1.11, 44.59], [2.93, 1.11, 44.59], [0.57, 2.69, 43.97], [2.34, 2.69, 43.98], [1.46, 1.17, 43.57], [4.01, 0.14, 43.28], [4.9, 3.7, 42.87], [3.11, 3.7, 42.88], [0.38, 0.21, 42.23], [2.54, 0.21, 42.23], [4.01, 1.18, 41.78], [4.01, 2.87, 41.64], [2.54, 3.84, 41.19], [0.39, 3.84, 41.19], [3.11, 0.33, 40.53], [4.9, 0.33, 40.53], [4.01, 3.9, 40.15], [1.46, 2.84, 39.8], [2.35, 1.32, 39.41], [0.57, 1.31, 39.41], [2.93, 2.9, 38.75], [5.08, 2.9, 38.76], [1.46, 3.87, 38.3], [1.46, 0.47, 38.17], [5.08, 1.44, 37.71], [2.93, 1.44, 37.71], [0.57, 3.02, 37.05], [2.36, 3.02, 37.05], [1.46, 1.49, 36.67], [4.01, 0.43, 36.32], [4.9, 4.01, 35.94], [3.11, 4.0, 35.93], [0.38, 0.49, 35.28], [2.54, 0.49, 35.28], [4.01, 1.46, 34.83], [4.01, 3.15, 34.69], [2.55, 4.14, 34.24], [0.37, 4.14, 34.23], [3.11, 0.63, 33.59], [4.89, 0.62, 33.58], [4.0, 4.18, 33.19], [1.45, 3.16, 32.88], [2.32, 1.61, 32.47], [0.57, 1.61, 32.46], [2.88, 3.2, 31.87], [0.0, 3.21, 31.87], [1.45, 4.19, 31.37], [1.46, 0.76, 31.18], [4.94, 1.76, 30.81], [3.03, 1.75, 30.84], [0.52, 3.29, 30.18], [2.36, 3.27, 30.17], [1.46, 1.81, 29.78], [1.46, 7.62, 46.52], [2.27, 6.26, 46.19], [0.64, 6.26, 46.19], [3.08, 7.69, 45.64], [4.92, 7.69, 45.64], [1.45, 8.7, 45.2], [1.46, 5.23, 45.1], [5.08, 6.2, 44.59], [2.93, 6.2, 44.59], [0.57, 7.78, 43.97], [2.34, 7.78, 43.98], [1.46, 6.26, 43.57], [4.01, 5.23, 43.28], [4.9, 8.8, 42.87], [3.11, 8.8, 42.88], [0.38, 5.3, 42.23], [2.54, 5.31, 42.23], [4.01, 6.27, 41.78], [4.01, 7.97, 41.64], [2.54, 8.94, 41.19], [0.39, 8.94, 41.19], [3.11, 5.43, 40.53], [4.9, 5.42, 40.53], [4.01, 8.99, 40.15], [1.46, 7.93, 39.8], [2.35, 6.41, 39.41], [0.57, 6.41, 39.41], [2.93, 7.99, 38.75], [5.08, 7.99, 38.76], [1.46, 8.96, 38.3], [1.46, 5.56, 38.17], [5.08, 6.53, 37.71], [2.93, 6.53, 37.71], [0.57, 8.11, 37.05], [2.36, 8.11, 37.05], [1.46, 6.59, 36.67], [4.01, 5.53, 36.32], [4.9, 9.1, 35.94], [3.11, 9.1, 35.93], [0.38, 5.59, 35.28], [2.54, 5.59, 35.28], [4.01, 6.56, 34.83], [4.01, 8.25, 34.69], [2.55, 9.24, 34.23], [0.37, 9.24, 34.22], [3.12, 5.72, 33.6], [4.9, 5.72, 33.59], [4.0, 9.27, 33.19], [1.47, 8.26, 32.85], [2.35, 6.72, 32.5], [0.6, 6.71, 32.48], [2.92, 8.29, 31.85], [0.04, 8.27, 31.8], [1.47, 9.26, 31.27], [1.49, 5.85, 31.24], [5.0, 6.77, 30.83], [3.08, 6.8, 30.88], [0.56, 8.26, 30.08], [2.45, 8.3, 30.13], [1.59, 6.79, 29.76]], "largest_force_eV_per_A": 0.071}, "notes_on_the_results": {"warnings": ["The joined cell has rearranged, moving an atom of Se in GeAsSe by 1.6 Å, and another search could end elsewhere."]}, "run_times": ["structure search with the learned potential PET-MAD and D3 (168 atoms): 497 s on 16 vCPUs (AMD EPYC).", "r²SCAN+rVV10 potentials and edges of a bulk crystal in our DFT code, 2 runs (12 to 24 atoms): 4 to 32 s each on 16 vCPUs (AMD EPYC, Intel Xeon).", "HSE06 band edges of a bulk crystal in our DFT code (24 atoms): 33 s on 60 vCPUs (Intel Xeon).", "HSE06 band edges of a bulk crystal in our DFT code (12 atoms): 7 s on 16 vCPUs (Intel Xeon).", "r²SCAN+rVV10 relaxation of a slab in our DFT code, 3 runs (48 to 168 atoms): 51 to 478 s each on 16 vCPUs (AMD EPYC, Intel Xeon).", "r²SCAN+rVV10 single point of a slab in our DFT code, 3 runs (48 to 168 atoms): 14 to 93 s each on 16 vCPUs (AMD EPYC)."]}